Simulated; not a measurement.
{"material": "P6₃/mmc Nd(0001) on Pnma YCuS₂(100)", "family": "metals on semiconductors and insulators", "design": {"substrate": "YCuS2", "film": "Nd", "fit": 1}, "method": "One abrupt interface between two stoichiometric slabs in vacuum, at 0 K, with the film strained to the substrate. Indices are on the axes of each space group's standard setting. Each crystal was relaxed beforehand in r²SCAN+rVV10 in VASP. The learned potential PET-MAD ranked its faces and endings, and with D3 chose the arrangement, and but for magnetic metals and some other magnets set the film's thinning and inner displacements and each slab's far face, which DFT holds as they are. r²SCAN+rVV10 in our DFT code (PAW, 480 eV, dipole correction) relaxed up to 6 Å on each side of the interface, and the same atoms of each slab alone, for up to three pairs of endings. The values are those of the pair with the highest work of separation less the cost of its two cuts, which is the potential's less what the bare slabs gain in DFT. Band edges are those of the unstrained bulk crystals in HSE06, plus any spin–orbit shift from r²SCAN in VASP, lined up by the atoms' potentials in each slab's middle, and followed to the interface along any field there.", "check_against_measurements": {"summary": "The barriers were compared with published measurements on 249 pairs, whatever face was measured and with a pair's two barriers related by its measured gap, and were 0.45 eV off for electrons and 0.53 for holes (root mean square), with the largest misses on wide gaps. Their differences between two substrates under one metal beat predicting none, though for electrons only narrowly without the gaps of over 5 eV, but those between two metals on one substrate didn't: they were 0.44 eV off against 0.38, though 70% of those measured at 0.2 eV or more had the right sign. The works were compared with those of 62 pairs, mostly from liquid drops on ceramics or glass and then raised by 28% (the median by which the solid metals' calculated surface energies exceed their liquids' measured surface tensions), and were 0.76 J/m² too high on average, most of all on nitrides, SiC and diamond, and their differences were worse than predicting none (1.04 against 0.54 J/m²). The dipole is unchecked. Where two metals' barriers were calculated to differ by 0.65 eV or more, the measured difference was typically a third of that, so a ranking of metals is the calculation's, and may not hold in real contacts. The 25 electron barriers that were calculated at 0.6 eV or less, with 1.5 eV or more for holes, were 0.5 eV too low on average. About a fifth of the library was added after this comparison: most of its magnets, ordered alloys and semimetals, every crystal of over 24 atoms, and those with Pr, Nd or a noble gas. Eleven electron barriers with those metals, seven of them Cr's, were then 0.77 eV off, or 0.43 without Cr on BN, which was 2.2 eV too low. Three more were stopped unfinished.", "properties": {"electron barrier": {"bar": "missed, with an error in a change of substrate of 0.63 eV, against a bar of 0.40 and 1.31 for predicting no change", "least_change_taken_as_resolved": "0.65 eV"}, "hole barrier": {"bar": "missed, with an error in a change of substrate of 0.80 eV, against a bar of 0.40 and 1.71 for predicting no change", "least_change_taken_as_resolved": "0.8 eV"}}, "failed": {"a barrier's change between two metals on one substrate": "an error of 0.44 eV, against a bar of 0.40 and 0.38 for predicting no change", "work of separation": "an error in a change of 1.04 J/m², against a bar of 0.45 and 0.54 for predicting no change"}}, "known_limit": "Against measurements of liquid metals on crystals with a gap, this method's works of separation did worse than predicting no change. They are those of ideal, clean faces, and can be many times the measured ones, above all on diamond, SiC and nitrides.", "warnings": ["The 4f electrons of Nd are held in the core, as for a trivalent atom, by pslibrary's PAW files with an added f projector that was set by agreement with VASP.", "Nothing tests how far the two crystals would react in time, or whether this interface could be grown. Other faces, endings or oxygen contents can give very different values."], "substrate": {"formula": "YCuS2", "space_group": "Pnma", "lattice_lengths_A": [13.398, 3.93, 6.229], "face": "(100)", "cells_in_the_ending": 1, "outer_planes_before_relaxing": "S, Y at 0.9 Å, CuS at 2.2 Å", "on_the_relaxed_bare_face": "each element's outermost atom lies at a depth of 0.0 Å for S, 1.0 Å for Y and 2.1 Å for Cu", "hse06_gap_eV": 2.65, "r2scan_rvv10_gap_without_spin_orbit_coupling_eV": 1.89, "spin_orbit_coupling_included": true, "bare_ionisation_energy_eV": 6.23, "bare_electron_affinity_eV": 3.57}, "film": {"formula": "Nd", "space_group": "P6_3/mmc", "lattice_lengths_A": [3.691, 3.691, 11.843], "face": "(0001)", "cells_in_the_ending": 1, "outer_planes_before_relaxing": "Nd, Nd at 3.0 Å", "note": "The lattice lengths are the unstrained crystal's, and the bare levels the strained film's.", "bare_work_function_eV": 3.32}, "fit": "10 cells of Nd(0001) on 5 of YCuS₂(100), with [14-50] along [02-1], in 122.4 Å² and 160 atoms; the film is strained by +3.6% and +0.2% in the plane and −2.5% along its normal", "values": {"electron_barrier_eV": 0.41, "hole_barrier_eV": 2.24, "work_of_separation_J_per_m2": 1.33, "shortest_distance_across_A": 2.7, "interface_dipole_eV": -0.66}, "standard_errors": {}, "definitions": {"electron_barrier_eV": "The substrate's conduction edge less the Fermi level.", "hole_barrier_eV": "The Fermi level less the substrate's valence edge.", "work_of_separation_J_per_m2": "The energy to part the interface into two relaxed slabs, with the film still strained.", "shortest_distance_across_A": "The shortest distance between an atom of the substrate and one of the film.", "interface_dipole_eV": "How far joining raises the film's levels against the substrate's, from where a common vacuum level puts them."}, "search": ["the learned potential PET-MAD, with D3's dispersion, relaxed 32 placings, and has a work of separation of 1.45 J/m² for this one", "YCuS₂ ends, before relaxing and in one cell of its face, in S, Y at 0.9 Å, CuS at 2.2 Å", "Nd ends, before relaxing and in one cell of its face, in Nd, Nd at 3.0 Å", "the potential has no spin, and was given La in place of Nd"], "other_endings": [], "bonding": "shortest distance across 2.70 Å (Nd–S, the film's atom first); contacts within 1.17 times their covalent radii and 0.7 Å of both atoms' shortest: Nd–S 12.3 per nm² at 2.70–3.23 Å, Nd–Y 4.1 per nm² at 3.43–3.73 Å", "structure": {"cell_A": [[-7.86, 6.229, 0.0], [-3.93, -12.458, 0.0], [0.0, 0.0, 43.2]], "symbols": "S Y Cu S S Cu Y S S Y Cu S S Cu Y S S Y Cu S S Cu Y S S Y Cu S S Cu Y S S Y Cu S S Cu Y S S Y Cu S S Cu Y S S Y Cu S S Cu Y S S Y Cu S S Cu Y S S Y Cu S S Cu Y S S Y Cu S S Cu Y S S Y Cu S S Cu Y S S Y Cu S S Cu Y S S Y Cu S S Cu Y S S Y Cu S S Cu Y S S Y Cu S S Cu Y S Nd Nd Nd Nd Nd Nd Nd Nd Nd Nd Nd Nd Nd Nd Nd Nd Nd Nd Nd Nd Nd Nd Nd Nd Nd Nd Nd Nd Nd Nd Nd Nd Nd Nd Nd Nd Nd Nd Nd Nd", "substrate_atoms": 120, "positions_from_the_learned_potential_A": [[-4.91, -1.52, 6.89], [-6.87, -6.42, 7.95], [-4.9, -2.37, 9.0], [-4.91, -4.72, 9.1], [-6.88, -1.59, 10.21], [-6.88, -3.92, 10.23], [-4.91, -0.02, 11.43], [-6.88, -4.74, 12.37], [-4.91, -1.62, 13.6], [-6.88, -3.14, 14.54], [-4.91, -0.77, 15.71], [-4.91, -4.66, 15.82], [-6.88, -1.57, 16.85], [-6.88, -5.46, 16.95], [-4.91, -3.09, 18.13], [-6.88, -4.61, 19.07], [-4.91, -1.49, 20.3], [-6.88, -6.21, 21.17], [-4.86, -2.34, 22.39], [-4.91, -4.66, 22.45], [-6.92, -1.59, 23.54], [-6.89, -3.91, 23.49], [-4.86, -0.25, 24.67], [-6.81, -4.51, 25.75], [-8.84, -7.74, 6.89], [-6.87, -0.19, 7.95], [-4.9, 3.86, 9.0], [-4.91, 1.51, 9.1], [-6.88, 4.64, 10.21], [-6.88, 2.31, 10.23], [-8.84, -6.25, 11.43], [-6.88, 1.49, 12.37], [-8.84, -7.85, 13.6], [-6.88, 3.09, 14.54], [-8.84, -7.0, 15.71], [-4.91, 1.57, 15.82], [-6.88, 4.66, 16.85], [-6.88, 0.77, 16.95], [-4.91, 3.14, 18.13], [-6.88, 1.62, 19.07], [-8.84, -7.72, 20.3], [-6.87, 0.05, 21.17], [-8.85, -8.54, 22.42], [-4.91, 1.53, 22.55], [-6.79, 4.64, 23.75], [-6.84, 2.27, 23.71], [-8.89, -5.95, 24.77], [-6.84, 1.19, 25.87], [-0.98, -1.52, 6.89], [-2.94, -6.42, 7.95], [-0.97, -2.37, 9.0], [-8.84, 1.51, 9.1], [-2.95, -1.59, 10.21], [-2.95, -3.92, 10.23], [-0.98, -0.02, 11.43], [-2.95, -4.74, 12.37], [-0.98, -1.62, 13.6], [-2.95, -3.14, 14.54], [-0.98, -0.77, 15.71], [-8.84, 1.57, 15.82], [-2.95, -1.57, 16.85], [-2.95, -5.46, 16.95], [-0.98, -3.09, 18.13], [-2.95, -4.61, 19.07], [-0.98, -1.49, 20.3], [-2.95, -6.18, 21.16], [-0.84, -2.22, 22.44], [-8.81, 1.66, 22.41], [-2.83, -1.59, 23.55], [-2.98, -3.91, 23.61], [-0.84, 0.1, 24.76], [-2.93, -4.84, 25.77], [-4.91, -7.74, 6.89], [-2.94, -0.19, 7.95], [-4.9, -8.6, 9.0], [-4.91, -10.95, 9.1], [-6.88, -7.82, 10.21], [-2.95, 2.31, 10.23], [-4.91, -6.25, 11.43], [-2.95, 1.49, 12.37], [-4.91, -7.85, 13.6], [-6.88, -9.37, 14.54], [-4.91, -7.0, 15.71], [-4.91, -10.89, 15.82], [-6.88, -7.8, 16.85], [-2.95, 0.77, 16.95], [-4.91, -9.32, 18.13], [-2.95, 1.62, 19.07], [-4.91, -7.72, 20.3], [-2.95, 0.04, 21.19], [-5.0, -8.52, 22.43], [-4.95, -10.87, 22.47], [-6.96, -7.78, 23.63], [-2.96, 2.32, 23.74], [-5.02, -6.2, 24.69], [-3.05, 1.24, 25.84], [-8.84, -1.52, 6.89], [-10.8, -6.42, 7.95], [-8.83, -2.37, 9.0], [-8.84, -4.72, 9.1], [-2.95, -7.82, 10.21], [-10.81, -3.92, 10.23], [-8.84, -0.02, 11.43], [-10.81, -4.74, 12.37], [-8.84, -1.62, 13.6], [-10.81, -3.14, 14.54], [-8.84, -0.77, 15.71], [-8.84, -4.66, 15.82], [-2.95, -7.8, 16.85], [-10.81, -5.46, 16.95], [-8.84, -3.09, 18.13], [-10.81, -4.61, 19.07], [-8.84, -1.49, 20.3], [-10.81, -6.19, 21.17], [-8.9, -2.3, 22.4], [-8.85, -4.63, 22.4], [-3.02, -7.72, 23.52], [-10.83, -3.84, 23.38], [-8.89, 0.05, 24.52], [-10.94, -4.18, 25.66], [-4.74, 2.11, 36.31], [-5.45, 0.03, 33.55], [-6.53, 1.75, 30.68], [-4.94, 0.84, 28.18], [-8.27, 3.36, 36.31], [-8.99, 1.27, 33.55], [-2.35, -3.28, 30.72], [-8.86, 1.68, 27.97], [-9.45, -6.61, 36.31], [-6.24, 3.76, 33.55], [-7.19, 5.26, 30.53], [-6.32, 3.91, 26.94], [-6.7, -4.12, 36.31], [-7.42, -6.2, 33.55], [-8.25, -4.12, 30.39], [-7.12, -6.33, 28.04], [-3.95, -1.62, 36.31], [-4.67, -3.71, 33.55], [-5.5, -2.12, 30.35], [-4.62, -3.46, 27.59], [-1.2, 0.87, 36.31], [-1.92, -1.22, 33.55], [-2.75, 0.78, 30.55], [-2.05, -0.88, 27.96], [-10.24, -2.87, 36.31], [-10.95, -4.96, 33.55], [-4.12, -9.27, 30.51], [-10.54, -5.51, 28.1], [-7.49, -0.38, 36.31], [-8.2, -2.46, 33.55], [-8.96, -0.91, 30.35], [-7.4, -1.9, 27.01], [-5.92, -7.85, 36.31], [-6.63, -9.94, 33.55], [-7.89, -8.22, 30.32], [-5.58, -9.37, 27.35], [-3.16, -5.36, 36.31], [-3.88, -7.45, 33.55], [-4.71, -5.99, 30.27], [-2.87, -7.74, 27.14]], "relaxed_positions_A": [[-4.91, -1.52, 6.89], [-6.87, -6.42, 7.95], [-4.9, -2.37, 9.0], [-4.91, -4.72, 9.1], [-6.88, -1.59, 10.21], [-6.88, -3.92, 10.23], [-4.91, -0.02, 11.43], [-6.88, -4.74, 12.37], [-4.91, -1.62, 13.6], [-6.88, -3.14, 14.54], [-4.91, -0.77, 15.71], [-4.91, -4.66, 15.82], [-6.88, -1.57, 16.85], [-6.88, -5.46, 16.95], [-4.91, -3.09, 18.13], [-6.88, -4.61, 19.07], [-4.91, -1.49, 20.3], [-6.89, -6.23, 21.26], [-4.82, -2.39, 22.37], [-4.91, -4.69, 22.51], [-6.92, -1.62, 23.47], [-6.87, -3.96, 23.55], [-4.92, -0.28, 24.64], [-6.77, -4.41, 25.82], [-8.84, -7.74, 6.89], [-6.87, -0.19, 7.95], [-4.9, 3.86, 9.0], [-4.91, 1.51, 9.1], [-6.88, 4.64, 10.21], [-6.88, 2.31, 10.23], [-8.84, -6.25, 11.43], [-6.88, 1.49, 12.37], [-8.84, -7.85, 13.6], [-6.88, 3.09, 14.54], [-8.84, -7.0, 15.71], [-4.91, 1.57, 15.82], [-6.88, 4.66, 16.85], [-6.88, 0.77, 16.95], [-4.91, 3.14, 18.13], [-6.88, 1.62, 19.07], [-8.84, -7.72, 20.3], [-6.87, 0.03, 21.22], [-8.84, -8.55, 22.42], [-4.89, 1.54, 22.53], [-6.79, 4.71, 23.66], [-6.83, 2.34, 23.62], [-8.91, -5.94, 24.91], [-6.8, 1.44, 25.76], [-0.98, -1.52, 6.89], [-2.94, -6.42, 7.95], [-0.97, -2.37, 9.0], [-8.84, 1.51, 9.1], [-2.95, -1.59, 10.21], [-2.95, -3.92, 10.23], [-0.98, -0.02, 11.43], [-2.95, -4.74, 12.37], [-0.98, -1.62, 13.6], [-2.95, -3.14, 14.54], [-0.98, -0.77, 15.71], [-8.84, 1.57, 15.82], [-2.95, -1.57, 16.85], [-2.95, -5.46, 16.95], [-0.98, -3.09, 18.13], [-2.95, -4.61, 19.07], [-0.98, -1.49, 20.3], [-2.95, -6.2, 21.22], [-0.86, -2.29, 22.44], [-8.81, 1.6, 22.48], [-2.85, -1.62, 23.54], [-2.94, -3.96, 23.66], [-0.84, 0.11, 24.84], [-2.91, -4.87, 25.79], [-4.91, -7.74, 6.89], [-2.94, -0.19, 7.95], [-4.9, -8.6, 9.0], [-4.91, -10.95, 9.1], [-6.88, -7.82, 10.21], [-2.95, 2.31, 10.23], [-4.91, -6.25, 11.43], [-2.95, 1.49, 12.37], [-4.91, -7.85, 13.6], [-6.88, -9.37, 14.54], [-4.91, -7.0, 15.71], [-4.91, -10.89, 15.82], [-6.88, -7.8, 16.85], [-2.95, 0.77, 16.95], [-4.91, -9.32, 18.13], [-2.95, 1.62, 19.07], [-4.91, -7.72, 20.3], [-2.94, 0.02, 21.25], [-4.97, -8.53, 22.42], [-4.97, -10.87, 22.52], [-6.94, -7.82, 23.6], [-3.02, 2.25, 23.82], [-5.06, -6.25, 24.8], [-3.12, 1.14, 25.91], [-8.84, -1.52, 6.89], [-10.8, -6.42, 7.95], [-8.83, -2.37, 9.0], [-8.84, -4.72, 9.1], [-2.95, -7.82, 10.21], [-10.81, -3.92, 10.23], [-8.84, -0.02, 11.43], [-10.81, -4.74, 12.37], [-8.84, -1.62, 13.6], [-10.81, -3.14, 14.54], [-8.84, -0.77, 15.71], [-8.84, -4.66, 15.82], [-2.95, -7.8, 16.85], [-10.81, -5.46, 16.95], [-8.84, -3.09, 18.13], [-10.81, -4.61, 19.07], [-8.84, -1.49, 20.3], [-10.81, -6.2, 21.27], [-8.93, -2.32, 22.39], [-8.86, -4.64, 22.49], [-3.0, -7.7, 23.52], [-10.84, -3.85, 23.46], [-8.8, -0.05, 24.66], [-11.06, -3.99, 25.74], [-4.45, 2.23, 36.39], [-5.16, 0.14, 33.63], [-6.57, 1.8, 30.71], [-5.24, 0.27, 28.01], [-7.98, 3.47, 36.39], [-8.7, 1.39, 33.63], [-2.39, -3.14, 30.71], [-8.77, 1.63, 27.88], [-9.16, -6.49, 36.39], [-5.95, 3.88, 33.63], [-7.35, 5.26, 30.74], [-6.06, 3.86, 27.23], [-6.41, -4.0, 36.39], [-7.13, -6.09, 33.63], [-8.43, -4.38, 30.71], [-7.2, -6.23, 28.06], [-3.66, -1.51, 36.39], [-4.38, -3.6, 33.63], [-5.78, -2.05, 30.65], [-4.53, -3.43, 27.58], [-0.91, 0.98, 36.39], [-1.62, -1.1, 33.63], [-2.91, 0.68, 30.71], [-1.82, -0.89, 28.02], [-9.95, -2.76, 36.39], [-10.66, -4.84, 33.63], [-4.14, -9.38, 30.63], [-10.71, -5.29, 28.12], [-7.2, -0.26, 36.39], [-7.91, -2.35, 33.63], [-9.21, -0.71, 30.64], [-7.96, -2.46, 27.64], [-5.62, -7.74, 36.39], [-6.34, -9.83, 33.63], [-7.81, -8.24, 30.64], [-5.84, -9.44, 27.42], [-2.87, -5.25, 36.39], [-3.59, -7.33, 33.63], [-4.82, -5.78, 30.5], [-3.07, -7.57, 27.44]], "largest_force_eV_per_A": 0.05}, "run_times": ["structure search with the learned potential PET-MAD and D3 (160 atoms): 241 s on 16 vCPUs (AMD EPYC).", "r²SCAN+rVV10 potentials and edges of a bulk crystal in our DFT code (16 atoms): 5 s on 16 vCPUs (AMD EPYC).", "HSE06 band edges of a bulk crystal in our DFT code (16 atoms): 10 s on 16 vCPUs (AMD EPYC).", "r²SCAN+rVV10 relaxation of a slab in our DFT code, 3 runs (120 to 160 atoms): 171 to 2,471 s each on 16 vCPUs (Intel Xeon).", "r²SCAN+rVV10 single point of a slab in our DFT code (160 atoms): 376 s on 60 vCPUs (AMD EPYC).", "r²SCAN+rVV10 single point of a slab in our DFT code (120 atoms): 323 s on 16 vCPUs (Intel Xeon).", "r²SCAN+rVV10 relaxation of a slab in our DFT code (40 atoms): 609 s on 16 vCPUs (Intel Xeon).", "r²SCAN+rVV10 single point of a slab in our DFT code (40 atoms): 460 s on 16 vCPUs (Intel Xeon)."]}